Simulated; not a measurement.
{"series": "Selective deposition: each precursor on a layer of AcOH [acetic acid] on bare TiN(100)", "what_changes": "the precursor", "about": "These values are gathered from the members' own records, and the series may have further members that aren't given here. A pair of members is compared in the methods that have both. The methods disagree on it if two put it in opposite orders, each by more than any stated margin, and it's otherwise too close to tell if one is within that margin. Signs are counted likewise. A percentage is null where the mean size is within the margin. Agreement between methods doesn't show that they're right.", "quantities": [{"quantity": "the whole precursor's adsorption energy on the full layer, in eV", "methods_and_checks": ["Plane-wave PAW DFT on slabs in the DFT code. Learned potentials proposed the structures, r²SCAN+rVV10 converged them, and any other method is a single point on those. Energies have no zero-point terms. Each member has the fastest of its searched reactions, by transition-state theory at 250 °C and 10 Pa, so the sort can change along the series. A product can fall back until its by-product leaves, or until a further step uses it up, which is assumed to take a second. An H atom that splits off an arriving molecule on a metal is assumed not to return. The layer is one packing in a small periodic cell, on an ideal slab, and a missing molecule repeats in every cell. A real layer has a range of gaps, and boundaries and dirt, and can spread aside to make room. A co-reactant can also change it, as by hydrolysing a silane's remaining ligands. So these numbers don't say whether a real film grows. No barrier in a layer has been checked against a measurement. Forty cases on layers were searched again, from another seed and with twice the effort. In r²SCAN+rVV10, 76 bound states moved by 0.06 eV on average (5% of the binding), and three were lower by 0.2 to 0.9 eV. 126 reactions' tops moved by 0.15 eV (13% of their mean distance from the gas's level): 12 were lower by 0.2 to 1.3 eV, and 14 higher by 0.2 to 1.0. So the fastest rate at 250 °C moved over a hundredfold on 17 of 75 faces. Both searches share their potentials and their rules for sites, and can miss the same path. These are calculated steps on ideal slabs, and no forecast of whether or where a film grows, even where the methods agree. A rule that we built on such steps called 22 of 50 published cases of selective deposition rightly (44%), where always saying “no selectivity” gets 25."], "members": [{"member": "Hf(NMe₂)₄ [tetrakis(dimethylamido)hafnium]", "r²SCAN+rVV10": -0.57, "rev-vdW-DF2": -0.42, "optB88-vdW": -0.72}, {"member": "HfCl₄ [hafnium tetrachloride]", "rev-vdW-DF2": -0.28, "optB88-vdW": -0.49}, {"member": "Mo(C₆H₆)₂ [bis(benzene)molybdenum]", "r²SCAN+rVV10": -0.59, "rev-vdW-DF2": -0.44, "optB88-vdW": -0.68}, {"member": "Mo(MeCp)(CO)₂(NO) [dicarbonyl(methylcyclopentadienyl)(nitrosyl)molybdenum]", "r²SCAN+rVV10": -0.51, "rev-vdW-DF2": -0.4, "optB88-vdW": -0.61}, {"member": "Mo(NMe₂)₄ [tetrakis(dimethylamido)molybdenum]", "r²SCAN+rVV10": -0.53, "rev-vdW-DF2": -0.43, "optB88-vdW": -0.73}, {"member": "Mo(NtBu)₂(NMe₂)₂ [bis(tert-butylimido)bis(dimethylamido)molybdenum]", "r²SCAN+rVV10": -0.61, "rev-vdW-DF2": -0.48, "optB88-vdW": -0.82}, {"member": "Mo(PhEt)₂ [bis(ethylbenzene)molybdenum]", "r²SCAN+rVV10": -0.6, "rev-vdW-DF2": -0.4, "optB88-vdW": -0.74}, {"member": "Mo(cht)(CO)₃ [tricarbonyl(cycloheptatriene)molybdenum]", "r²SCAN+rVV10": -0.64, "rev-vdW-DF2": -0.49, "optB88-vdW": -0.75}, {"member": "MoCl₅ [molybdenum pentachloride]", "note": "It's held by a transfer of charge, with no bond, and so this depends on its coverage.", "r²SCAN+rVV10": -2.05, "rev-vdW-DF2": -1.46, "optB88-vdW": -1.73}, {"member": "MoCp₂H₂ [bis(cyclopentadienyl)dihydridomolybdenum]", "r²SCAN+rVV10": -0.55, "rev-vdW-DF2": -0.42, "optB88-vdW": -0.64}, {"member": "MoF₆ [molybdenum hexafluoride]", "note": "It's held by a transfer of charge, with no bond, and so this depends on its coverage.", "r²SCAN+rVV10": -1.84, "rev-vdW-DF2": -1.41, "optB88-vdW": -1.64}, {"member": "MoOCl₄ [tetrachlorooxomolybdenum]", "note": "It's held by a transfer of charge, with no bond, and so this depends on its coverage.", "r²SCAN+rVV10": -2.25, "rev-vdW-DF2": -1.72, "optB88-vdW": -1.98}, {"member": "MoOF₄ [tetrafluorooxomolybdenum]", "note": "It's held by a transfer of charge, with no bond, and so this depends on its coverage.", "r²SCAN+rVV10": -1.38, "rev-vdW-DF2": -1.07, "optB88-vdW": -1.27}, {"member": "MoO₂Br₂ [dibromodioxomolybdenum]", "note": "It's held by a transfer of charge, with no bond, and so this depends on its coverage.", "r²SCAN+rVV10": -0.87, "rev-vdW-DF2": -0.65, "optB88-vdW": -0.85}, {"member": "MoO₂Cl₂ [dichlorodioxomolybdenum]", "note": "It's held by a transfer of charge, with no bond, and so this depends on its coverage.", "r²SCAN+rVV10": -0.81, "rev-vdW-DF2": -0.61, "optB88-vdW": -0.79}, {"member": "Ru(EtCp)(NC₄H₄) [(ethylcyclopentadienyl)(pyrrolyl)ruthenium]", "r²SCAN+rVV10": -0.6, "optB88-vdW": -0.73}, {"member": "Ru(EtCp)₂ [bis(ethylcyclopentadienyl)ruthenium]", "r²SCAN+rVV10": -0.62, "rev-vdW-DF2": -0.48, "optB88-vdW": -0.76}, {"member": "Ru(PhEt)(Et-chd) [(1-ethyl-1,4-cyclohexadiene)(ethylbenzene)ruthenium]", "r²SCAN+rVV10": -0.63, "optB88-vdW": -0.75}, {"member": "Ru(dmbd)(CO)₃ [tricarbonyl(2,3-dimethylbutadiene)ruthenium]", "rev-vdW-DF2": -0.3, "optB88-vdW": -0.55}, {"member": "RuCp₂ [bis(cyclopentadienyl)ruthenium]", "r²SCAN+rVV10": -0.55, "rev-vdW-DF2": -0.41, "optB88-vdW": -0.63}, {"member": "TiCl₄ [titanium tetrachloride]", "note": "It's held by a transfer of charge, with no bond, and so this depends on its coverage.", "r²SCAN+rVV10": -0.78, "rev-vdW-DF2": -0.58, "optB88-vdW": -0.75}, {"member": "WCl₅ [tungsten pentachloride]", "note": "It's held by a transfer of charge, with no bond, and so this depends on its coverage.", "r²SCAN+rVV10": -1.44, "rev-vdW-DF2": -1.09, "optB88-vdW": -1.34}, {"member": "WF₆ [tungsten hexafluoride]", "note": "It's held by a transfer of charge, with no bond, and so this depends on its coverage.", "r²SCAN+rVV10": -1.05, "rev-vdW-DF2": -0.82, "optB88-vdW": -1.02}, {"member": "Zr(NMe₂)₄ [tetrakis(dimethylamido)zirconium]", "r²SCAN+rVV10": -0.55, "rev-vdW-DF2": -0.32, "optB88-vdW": -0.68}]}, {"quantity": "the energy of the fastest reaction's top on the full layer, from the reactants, in eV"}, {"quantity": "the whole precursor's adsorption energy on the layer with one molecule missing, in eV", "methods_and_checks": ["Plane-wave PAW DFT on slabs in the DFT code. Learned potentials proposed the structures, r²SCAN+rVV10 converged them, and any other method is a single point on those. Energies have no zero-point terms. Each member has the fastest of its searched reactions, by transition-state theory at 250 °C and 10 Pa, so the sort can change along the series. A product can fall back until its by-product leaves, or until a further step uses it up, which is assumed to take a second. An H atom that splits off an arriving molecule on a metal is assumed not to return. The layer is one packing in a small periodic cell, on an ideal slab, and a missing molecule repeats in every cell. A real layer has a range of gaps, and boundaries and dirt, and can spread aside to make room. A co-reactant can also change it, as by hydrolysing a silane's remaining ligands. So these numbers don't say whether a real film grows. No barrier in a layer has been checked against a measurement. Forty cases on layers were searched again, from another seed and with twice the effort. In r²SCAN+rVV10, 76 bound states moved by 0.06 eV on average (5% of the binding), and three were lower by 0.2 to 0.9 eV. 126 reactions' tops moved by 0.15 eV (13% of their mean distance from the gas's level): 12 were lower by 0.2 to 1.3 eV, and 14 higher by 0.2 to 1.0. So the fastest rate at 250 °C moved over a hundredfold on 17 of 75 faces. Both searches share their potentials and their rules for sites, and can miss the same path. These are calculated steps on ideal slabs, and no forecast of whether or where a film grows, even where the methods agree. A rule that we built on such steps called 22 of 50 published cases of selective deposition rightly (44%), where always saying “no selectivity” gets 25."], "members": [{"member": "Hf(NMe₂)₄ [tetrakis(dimethylamido)hafnium]", "r²SCAN+rVV10": -1.22, "rev-vdW-DF2": -0.97, "optB88-vdW": -1.41}, {"member": "HfCl₄ [hafnium tetrachloride]", "r²SCAN+rVV10": -2.22, "rev-vdW-DF2": -1.78, "optB88-vdW": -2.05}, {"member": "Mo(C₆H₆)₂ [bis(benzene)molybdenum]", "r²SCAN+rVV10": -1.08, "rev-vdW-DF2": -0.85, "optB88-vdW": -1.2}, {"member": "Mo(MeCp)(CO)₂(NO) [dicarbonyl(methylcyclopentadienyl)(nitrosyl)molybdenum]", "r²SCAN+rVV10": -1.29, "rev-vdW-DF2": -0.97, "optB88-vdW": -1.36}, {"member": "Mo(NMe₂)₄ [tetrakis(dimethylamido)molybdenum]", "r²SCAN+rVV10": -1.06, "rev-vdW-DF2": -0.91, "optB88-vdW": -1.32}, {"member": "Mo(NtBu)₂(NMe₂)₂ [bis(tert-butylimido)bis(dimethylamido)molybdenum]", "r²SCAN+rVV10": -1.14, "rev-vdW-DF2": -0.94, "optB88-vdW": -1.39}, {"member": "Mo(PhEt)₂ [bis(ethylbenzene)molybdenum]", "r²SCAN+rVV10": -1.07, "optB88-vdW": -1.29}, {"member": "Mo(cht)(CO)₃ [tricarbonyl(cycloheptatriene)molybdenum]", "r²SCAN+rVV10": -1.16, "rev-vdW-DF2": -0.86, "optB88-vdW": -1.25}, {"member": "MoCl₅ [molybdenum pentachloride]", "r²SCAN+rVV10": -3.75, "rev-vdW-DF2": -2.8, "optB88-vdW": -3.2}, {"member": "MoCp₂H₂ [bis(cyclopentadienyl)dihydridomolybdenum]", "r²SCAN+rVV10": -1.2, "rev-vdW-DF2": -1.0, "optB88-vdW": -1.31}, {"member": "MoF₆ [molybdenum hexafluoride]", "r²SCAN+rVV10": -3.95, "rev-vdW-DF2": -3.04, "optB88-vdW": -3.47}, {"member": "MoOCl₄ [tetrachlorooxomolybdenum]", "r²SCAN+rVV10": -4.09, "rev-vdW-DF2": -3.1, "optB88-vdW": -3.54}, {"member": "MoOF₄ [tetrafluorooxomolybdenum]", "r²SCAN+rVV10": -3.46, "rev-vdW-DF2": -2.78, "optB88-vdW": -3.13}, {"member": "MoO₂Br₂ [dibromodioxomolybdenum]", "r²SCAN+rVV10": -2.94, "rev-vdW-DF2": -2.16, "optB88-vdW": -2.53}, {"member": "MoO₂Cl₂ [dichlorodioxomolybdenum]", "r²SCAN+rVV10": -3.0, "rev-vdW-DF2": -2.29, "optB88-vdW": -2.64}, {"member": "Ru(EtCp)(NC₄H₄) [(ethylcyclopentadienyl)(pyrrolyl)ruthenium]", "r²SCAN+rVV10": -1.34, "rev-vdW-DF2": -1.09, "optB88-vdW": -1.47}, {"member": "Ru(EtCp)₂ [bis(ethylcyclopentadienyl)ruthenium]", "r²SCAN+rVV10": -1.34, "rev-vdW-DF2": -1.05, "optB88-vdW": -1.48}, {"member": "Ru(PhEt)(Et-chd) [(1-ethyl-1,4-cyclohexadiene)(ethylbenzene)ruthenium]", "r²SCAN+rVV10": -1.15, "rev-vdW-DF2": -0.89, "optB88-vdW": -1.33}, {"member": "Ru(dmbd)(CO)₃ [tricarbonyl(2,3-dimethylbutadiene)ruthenium]", "r²SCAN+rVV10": -1.25, "rev-vdW-DF2": -0.99, "optB88-vdW": -1.39}, {"member": "RuCp₂ [bis(cyclopentadienyl)ruthenium]", "r²SCAN+rVV10": -1.12, "rev-vdW-DF2": -0.92, "optB88-vdW": -1.22}, {"member": "RuO₄ [ruthenium tetroxide]", "r²SCAN+rVV10": -5.23, "rev-vdW-DF2": -4.29, "optB88-vdW": -4.7}, {"member": "TiCl₄ [titanium tetrachloride]", "r²SCAN+rVV10": -1.93, "rev-vdW-DF2": -1.36, "optB88-vdW": -1.7}, {"member": "WCl₅ [tungsten pentachloride]", "r²SCAN+rVV10": -2.83, "rev-vdW-DF2": -2.21, "optB88-vdW": -2.57}, {"member": "WF₆ [tungsten hexafluoride]", "r²SCAN+rVV10": -2.56, "rev-vdW-DF2": -1.9, "optB88-vdW": -2.28}, {"member": "Zr(NMe₂)₄ [tetrakis(dimethylamido)zirconium]", "r²SCAN+rVV10": -1.23, "rev-vdW-DF2": -0.98, "optB88-vdW": -1.42}]}, {"quantity": "the energy of the fastest reaction's top on the layer with one molecule missing, from the reactants, in eV"}]}